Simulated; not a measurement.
{"series": "Local modes of P on a site of Si paired with another defect, in hafnon, HfSiO₄", "what_changes": "the partner, with the pair's charge", "about": "These values are gathered from the members' own records, and the series may have further members that aren't given here. A pair of members is compared in the methods that have both. The methods disagree on it if two put it in opposite orders, each by more than any stated margin, and it's otherwise too close to tell if one is within that margin. Signs are counted likewise. A percentage is null where the mean size is within the margin. Agreement between methods doesn't show that they're right.", "quantities": [{"quantity": "the harmonic wavenumber of the highest local vibrational mode of the defect's light atoms and their neighbours, in cm⁻¹", "methods_and_checks": ["Plane-wave PAW DFT in VASP, by finite displacements, in cells of 64 to 224 sites. Each method relaxes the defect itself, on one fixed lattice. A mode counts as local only outside the host's phonon bands, so a defect with none may still vibrate faster than one whose mode lies in a gap between them. Another method's value is for the mode that is highest in r²SCAN, though it may not be that method's own highest. It's r²SCAN's value times their ratio, which may be from a smaller cell or fewer k-points. A small v is a vacancy. For modes of heavier atoms, r²SCAN passed a check against 45 measured lines in semiconductors, with none in an oxide. It found no mode for one. Its harmonic values of the rest were 2.0% off on average and 9% at worst, and its changes between defects in one host were 8% off, with the right sign in 269 of the 270 that were over 3%. HSE06 was about 2% off, and PBEsol and RPBE 3 to 4% too low."], "members": [{"member": "P_Si–v_Hf(-1)", "note": "In r²SCAN it lies 6% above the host's phonon bands, but so near them that the longest longitudinal optical waves, which the cell lacks, may reach it. The light atom with the largest share is P (35%), which is nearest to O at 1.50 Å and O at 1.54 Å.", "r²SCAN": 1180.0, "HSE06": 1195.0, "PBEsol": 1155.0, "RPBE": 1157.0}, {"member": "P_Si–v_Hf(-3)", "note": "In r²SCAN it lies 8% above the host's phonon bands. The light atom with the largest share is P (37%), which is nearest to O at 1.50 Å and O at 1.50 Å.", "r²SCAN": 1209.0, "HSE06": 1216.0, "PBEsol": 1188.0, "RPBE": 1196.0}, {"member": "P_Si–v_O(-3)", "note": "In r²SCAN it lies in the gap between the host's phonon bands, from 681 to 877 cm⁻¹, but so near them that the longest longitudinal optical waves, which the cell lacks, may reach it. The light atom with the largest share is P (18%), which is nearest to O at 1.71 Å and Hf at 2.41 Å.", "r²SCAN": 708.0, "HSE06": 722.0, "PBEsol": 691.0, "RPBE": 695.0}, {"member": "P_Si–v_Si(-3)", "note": "In r²SCAN it lies 3% above the host's phonon bands, but so near them that the longest longitudinal optical waves, which the cell lacks, may reach it. The light atom with the largest share is P (32%), which is nearest to O at 1.53 Å and O at 1.53 Å. Its form may be metastable in r²SCAN.", "r²SCAN": 1155.0, "HSE06": 1166.0, "PBEsol": 1134.0, "RPBE": 1142.0}, {"member": "P_Si–v_Si(0)", "note": "In r²SCAN it lies 4% above the host's phonon bands, but so near them that the longest longitudinal optical waves, which the cell lacks, may reach it. The light atom with the largest share is O (48%), which is nearest to O at 1.33 Å and Hf at 2.17 Å.", "r²SCAN": 1158.0, "HSE06": 1261.0, "PBEsol": 1156.0, "RPBE": 1134.0}, {"member": "B_Si–P_Si(0)", "note": "In r²SCAN it lies 2% above the host's phonon bands, but so near them that the longest longitudinal optical waves, which the cell lacks, may reach it. The light atom with the largest share is P (31%), which is nearest to O at 1.54 Å and O at 1.54 Å.", "r²SCAN": 1138.0, "HSE06": 1149.0, "PBEsol": 1117.0, "RPBE": 1126.0}, {"member": "N_O–P_Si(+1)", "note": "In r²SCAN it lies 1% above the host's phonon bands, but so near them that the longest longitudinal optical waves, which the cell lacks, may reach it. The light atom with the largest share is P (26%), which is nearest to O at 1.54 Å and O at 1.54 Å.", "r²SCAN": 1131.0, "HSE06": 1145.0, "PBEsol": 1100.0, "RPBE": 1114.0}, {"member": "F_O–P_Si(-4)", "note": "In r²SCAN it lies in the gap between the host's phonon bands, from 681 to 877 cm⁻¹. The light atom with the largest share is P (28%), which is nearest to O at 1.67 Å and Si at 2.13 Å.", "r²SCAN": 780.0, "HSE06": 794.0, "PBEsol": 764.0, "RPBE": 764.0}, {"member": "Al_Si–P_Si(0)", "note": "In r²SCAN it lies 2% above the host's phonon bands, but so near them that the longest longitudinal optical waves, which the cell lacks, may reach it. The light atom with the largest share is P (28%), which is nearest to O at 1.54 Å and O at 1.54 Å.", "r²SCAN": 1139.0, "HSE06": 1149.0, "PBEsol": 1119.0, "RPBE": 1128.0}, {"member": "P_Si–Si_Hf(+1)", "note": "In r²SCAN it lies 5% above the host's phonon bands, but so near them that the longest longitudinal optical waves, which the cell lacks, may reach it. The light atom with the largest share is P (35%), which is nearest to O at 1.51 Å and O at 1.51 Å. Its form may be metastable in r²SCAN.", "r²SCAN": 1170.0, "HSE06": 1179.0, "PBEsol": 1144.0, "RPBE": 1152.0}, {"member": "P_Si–Si_Hf(-1)", "note": "In r²SCAN it lies 5% above the host's phonon bands, but so near them that the longest longitudinal optical waves, which the cell lacks, may reach it. The light atom with the largest share is P (36%), which is nearest to O at 1.50 Å and O at 1.54 Å.", "r²SCAN": 1177.0, "HSE06": 1188.0, "PBEsol": 1144.0, "RPBE": 1149.0}, {"member": "P_Si–P_Si(0)", "note": "In r²SCAN it lies 2% above the host's phonon bands, but so near them that the longest longitudinal optical waves, which the cell lacks, may reach it. The light atom with the largest share is P (29%), which is nearest to O at 1.53 Å and O at 1.54 Å. Its form may be metastable in r²SCAN.", "r²SCAN": 1144.0, "HSE06": 1155.0, "PBEsol": 1122.0, "RPBE": 1132.0}, {"member": "P_Si–Ti_Hf(+1)", "note": "In r²SCAN it lies 1% above the host's phonon bands, but so near them that the longest longitudinal optical waves, which the cell lacks, may reach it. The light atom with the largest share is P (28%), which is nearest to O at 1.53 Å and O at 1.53 Å.", "r²SCAN": 1133.0, "HSE06": 1143.0, "PBEsol": 1111.0, "RPBE": 1122.0}, {"member": "P_Si–Ti_Hf(-1)", "note": "In r²SCAN it lies 4% above the host's phonon bands, but so near them that the longest longitudinal optical waves, which the cell lacks, may reach it. The light atom with the largest share is P (30%), which is nearest to O at 1.51 Å and O at 1.52 Å.", "r²SCAN": 1160.0, "HSE06": 1172.0, "PBEsol": 1126.0, "RPBE": 1141.0}, {"member": "P_Si–Ti_Hf(-2)", "note": "In r²SCAN no such mode was found."}, {"member": "P_Si–Ti_Hf(-3)", "note": "In r²SCAN no such mode was found."}, {"member": "P_Si–Ti_Hf(0)", "note": "In r²SCAN it lies 2% above the host's phonon bands, but so near them that the longest longitudinal optical waves, which the cell lacks, may reach it. The light atom with the largest share is P (26%), which is nearest to O at 1.52 Å and O at 1.52 Å.", "r²SCAN": 1137.0, "HSE06": 1147.0, "PBEsol": 1116.0, "RPBE": 1126.0}, {"member": "P_Si–Y_Hf(-2)", "note": "In r²SCAN no such mode was found."}, {"member": "P_Si–Y_Hf(0)", "note": "In r²SCAN it lies 2% above the host's phonon bands, but so near them that the longest longitudinal optical waves, which the cell lacks, may reach it. The light atom with the largest share is P (26%), which is nearest to O at 1.53 Å and O at 1.53 Å.", "r²SCAN": 1137.0, "HSE06": 1147.0, "PBEsol": 1116.0, "RPBE": 1126.0}, {"member": "La_Hf–P_Si(-2)", "note": "In r²SCAN no such mode was found."}, {"member": "La_Hf–P_Si(0)", "note": "In r²SCAN it lies 2% above the host's phonon bands, but so near them that the longest longitudinal optical waves, which the cell lacks, may reach it. The light atom with the largest share is P (24%), which is nearest to O at 1.52 Å and O at 1.52 Å.", "r²SCAN": 1139.0, "HSE06": 1148.0, "PBEsol": 1117.0, "RPBE": 1128.0}], "agreement": {"margin": 10.0, "all methods": {"on_each_member's_sign": {"agree": 17, "disagree": 0}, "on_each_pair's_order": {"agree": 81, "disagree": 4, "too_close_to_tell": 51}}, "HSE06 against r²SCAN": {"on_each_member's_sign": {"agree": 17, "disagree": 0}, "on_each_pair's_order": {"agree": 98, "disagree": 4, "too_close_to_tell": 34}, "mean_difference": 16.5, "mean_absolute_difference_as_percent_of_the_mean_size": 1.5, "mean_absolute_difference_in_changes_between_members_as_percent_of_their_mean_size": 11.8}, "PBEsol against r²SCAN": {"on_each_member's_sign": {"agree": 17, "disagree": 0}, "on_each_pair's_order": {"agree": 92, "disagree": 2, "too_close_to_tell": 42}, "mean_difference": -22.1, "mean_absolute_difference_as_percent_of_the_mean_size": 2.0, "mean_absolute_difference_in_changes_between_members_as_percent_of_their_mean_size": 6.8}, "RPBE against r²SCAN": {"on_each_member's_sign": {"agree": 17, "disagree": 0}, "on_each_pair's_order": {"agree": 91, "disagree": 0, "too_close_to_tell": 45}, "mean_difference": -15.5, "mean_absolute_difference_as_percent_of_the_mean_size": 1.4, "mean_absolute_difference_in_changes_between_members_as_percent_of_their_mean_size": 5.2}}}]}